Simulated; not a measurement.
{"formula": "La2AgIn", "space_group": "P4/mmm", "property": "magnetic ground state among collinear orders", "method": {"name": "r²SCAN", "program": "dft", "known_error": "On metals with no moment on V to Ni or in an f shell in our tests, it told rightly whether a magnet has a net moment or is an antiferromagnet in 4 of 7, gave moments to 7 of 18 that have no magnetic order, and made weak magnets' moments several times too large. Its competing phases and elements may have used any of our builds. Put on one zero, their energies agreed within 0.13 meV per atom in nine of ten, but about one magnetic run in fifty ended in another state."}, "notes": ["The moments are spins alone, and a site's is that within a sphere whose radius is about 0.4 of its atom's shortest bond."], "caution": "Some of these results are doubtful; see the notes after them.", "structure": {"cell": {"a": 3.807, "c": 8.098}, "sites": [["La", "2g", 0, 0, 0.2402], ["Ag", "1c", 0.5, 0.5, 0], ["In", "1d", 0.5, 0.5, 0.5]], "relaxed_in": "r²SCAN", "starting_structure": "a guess, made by putting other elements into another crystal's structure, and relaxing or resizing it with learned potentials"}, "values": {"magnetic_order": "ferromagnetic", "kind_of_order_is_decided_in_this_method": false, "net_moment_μB_per_formula_unit": 0.45, "magnetisation_T": 0.045, "site_moments_μB": {"La": 0.1}, "spin_polarisation_at_fermi_level_percent": -2, "list_of_orders": [{"order": "parallel spins", "energy_meV_per_magnetic_atom": 0}, {"order": "no moments", "energy_meV_per_magnetic_atom": 4.9}]}, "ground_state": {"method": "r²SCAN", "program": "dft", "energy_above_hull_meV_per_atom": 18}, "notes_on_the_results": {"notes": ["By their coarse meshes of k-points, the list's energies can be several meV off.", "The polarisation is averaged over about 0.1 eV, and is negative since it favours the minority spin.", "Learned potentials relaxed some other structures of this formula and put them higher, and DFT didn't calculate them, so one may still be lower.", "The magnetic order is undecided, since the lowest states are too close to rank with confidence. One of them has no moments, and the values are for another. DFT often gives a metal weak moments that the real one lacks, so this one's may not be real.", "No state is clearly lower than this one, of those found from seven collinear starts. The list's distances and energies, per La, are from rougher runs with fewer k-points, on the structure relaxed from parallel spins. With the two compared states relaxed and with the full k-points, the best other state lies 3.5 meV per La higher. One rougher run, whose opposed spins are slight within the atomic spheres, ended level with parallel spins, and isn't counted among the other states."]}}